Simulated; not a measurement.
{"material": "P4₁2₁2 MgAs₄(100) on P-4m2 CdZnTe₂(100) [zincblende (110)]", "family": "junctions of semiconductors and insulators", "design": {"substrate": "CdZnTe2", "film": "MgAs4", "fit": 1}, "method": "One abrupt interface between two stoichiometric slabs in vacuum, at 0 K, with the film strained to the substrate. Indices are on the axes of each space group's standard setting. Each crystal was relaxed beforehand in r²SCAN+rVV10 in VASP. The learned potential PET-MAD ranked its faces and endings, and with D3 chose the arrangement, and but for magnetic metals and some other magnets set the film's thinning and inner displacements and each slab's far face, which DFT holds as they are. r²SCAN+rVV10 in our DFT code (PAW, 480 eV, dipole correction) relaxed up to 6 Å on each side of the interface, and the same atoms of each slab alone, for up to three pairs of endings. The values are those of the pair with the highest work of separation less the cost of its two cuts, which is the potential's less what the bare slabs gain in DFT. Band edges are those of the unstrained bulk crystals in HSE06, plus any spin–orbit shift from r²SCAN in VASP, lined up by the atoms' potentials in each slab's middle, and followed to the interface along any field there.", "check_against_measurements": {"summary": "The valence offsets were compared with published measurements on 103 pairs, whatever face was measured, and the conduction offsets on 40, many of them derived from measured gaps. They were 0.91 and 0.93 eV off (root mean square). Half of the valence offsets were within 0.38 eV, but 19 missed by over 1 eV, and the worst by 3.9 eV. Sorted afterwards, those with a face that is said to be made neutral by a partly filled plane, or with a warning of a field, did no better than predicting no change, and those with a gap of over 6 eV were about 1.2 eV off. The work and the dipole are unchecked. About a fifth of the library was added after this comparison: most of its magnets, ordered alloys and semimetals, every crystal of over 24 atoms, and those with Pr, Nd or a noble gas.", "properties": {"valence offset": {"bar": "missed, with a mean error in a change of 0.92 eV, against a bar of 0.35 and 1.76 for predicting no change", "least_change_taken_as_resolved": "0.95 eV"}, "conduction offset": {"bar": "missed, with a mean error in a change of 0.70 eV, against a bar of 0.35 and 1.42 for predicting no change", "least_change_taken_as_resolved": "0.95 eV"}}}, "warnings": ["Under this face, CdZnTe₂'s ordered cell has planes with unlike shares of Cd and Zn, where a random alloy's are alike. So its bare levels and the values belong to this ordering and ending, and needn't be the alloy's.", "CdZnTe₂ is a small ordered cell, which stands for a crystal whose mixed atoms are usually disordered. Its gap and band edges may differ from a random one's by a few tenths of an eV.", "Nothing tests how far the two crystals would react in time, or whether this interface could be grown. Other faces, endings or oxygen contents can give very different values."], "caution": "Some of these results are doubtful; see the notes after them.", "substrate": {"formula": "CdZnTe2", "space_group": "P-4m2", "lattice_lengths_A": [4.431, 4.431, 6.381], "face": "(100)", "cells_in_the_ending": 1, "outer_planes_before_relaxing": "CdTe, ZnTe at 2.2 Å", "on_the_relaxed_bare_face": "each element's outermost atom lies at a depth of 0.0 Å for Te, 0.7 Å for Cd and 2.3 Å for Zn", "hse06_gap_eV": 1.53, "r2scan_rvv10_gap_without_spin_orbit_coupling_eV": 1.36, "spin_orbit_coupling_included": true, "bare_ionisation_energy_eV": 5.32, "bare_electron_affinity_eV": 3.79}, "film": {"formula": "MgAs4", "space_group": "P4_12_12", "lattice_lengths_A": [5.401, 5.401, 15.846], "face": "(100)", "cells_in_the_ending": 1, "outer_planes_before_relaxing": "Mg, As at 1.1 Å, As at 1.5 Å, As at 2.0 Å (the cut goes through a plane of As₂, and leaves it partly filled, with As)", "on_the_relaxed_bare_face": "each element's outermost atom lies at a depth of 0.0 Å for As and 0.1 Å for Mg", "note": "The lattice lengths are the unstrained crystal's, and the bare levels the strained film's.", "hse06_gap_eV": 1.4, "r2scan_rvv10_gap_without_spin_orbit_coupling_eV": 1.08, "spin_orbit_coupling_included": true, "bare_ionisation_energy_eV": 5.13, "bare_electron_affinity_eV": 3.73}, "fit": "2 cells of MgAs₄(100) on 6 of CdZnTe₂(100), with [010] along [021], in 169.6 Å² and 300 atoms; the film is strained by +1.3% and −2.2% in the plane and +0.2% along its normal", "values": {"valence_offset_eV": -0.22, "conduction_offset_eV": -0.34, "work_of_separation_J_per_m2": 0.27, "shortest_distance_across_A": 2.68, "interface_dipole_eV": -0.4, "alignment": "staggered (type II), with the lower conduction edge in MgAs₄ and the higher valence edge in CdZnTe₂"}, "standard_errors": {}, "definitions": {"valence_offset_eV": "The film's valence edge less the substrate's.", "conduction_offset_eV": "The film's conduction edge less the substrate's.", "work_of_separation_J_per_m2": "The energy to part the interface into two relaxed slabs, with the film still strained.", "shortest_distance_across_A": "The shortest distance between an atom of the substrate and one of the film.", "interface_dipole_eV": "How far joining raises the film's levels against the substrate's, from where a common vacuum level puts them."}, "search": ["the learned potential PET-MAD, with D3's dispersion, relaxed 64 placings of 4 pairs of endings, and has a work of separation of 0.28 J/m² for this one", "CdZnTe₂ ends, before relaxing and in one cell of its face, in CdTe, ZnTe at 2.2 Å", "MgAs₄ ends, before relaxing and in one cell of its face, in Mg, As at 1.1 Å, As at 1.5 Å, As at 2.0 Å (the cut goes through a plane of As₂, and leaves it partly filled, with As)", "CdZnTe₂'s indices are on its ordered cell's axes, and its (100) is the (110) face of its parent zincblende", "MgAs₄ is chiral, and the search may have laid it in either hand"], "other_endings": ["in the same DFT with MgAs₄ ending in Mg, As at 0.9 Å, As₂ at 1.5 Å, As at 2.0 Å (the cut goes through a plane of As₃, and leaves it partly filled, with As), which ranks 0.03 J/m² behind: valence offset −0.01 eV, conduction offset −0.14 eV, dipole −0.51 eV and work of separation 0.28 J/m², with a bare ionisation energy of 4.82 eV for MgAs₄ and As–Cd nearest across (its joined cell's furthest atom, of Mg, moved 1.64 Å; less sure, for next to no gap in the joined cell and a rearranged joined cell)", "in the same DFT with CdZnTe₂ ending in ZnTe, CdTe at 2.2 Å and MgAs₄ ending in Mg, As at 0.9 Å, As₂ at 1.5 Å, As at 2.0 Å (the cut goes through a plane of As₃, and leaves it partly filled, with As), which ranks 0.04 J/m² behind: valence offset +0.16 eV, conduction offset +0.03 eV, dipole −0.44 eV and work of separation 0.27 J/m², with a bare ionisation energy of 5.42 eV for CdZnTe₂, a bare ionisation energy of 4.82 eV for MgAs₄ and As–Zn nearest across (its joined cell's furthest atom, of Mg, moved 1.71 Å; less sure, for next to no gap in the joined cell and a rearranged joined cell)"], "bonding": "shortest distance across 2.68 Å (As–Cd, the film's atom first); contacts within 1.17 times their covalent radii and 0.7 Å of both atoms' shortest: As–Cd 1.2 per nm² at 2.68–2.71 Å, Mg–Te 0.6 per nm² at 2.74 Å", "structure": {"cell_A": [[8.861, 6.381, 0.0], [-8.861, 12.761, 0.0], [0.0, 0.0, 61.44]], "symbols": "Zn Te Cd Te Zn Te Cd Te Zn Te Cd Te Zn Te Cd Te Zn Te Cd Te Zn Te Cd Te Zn Te Cd Te Zn Te Cd Te Zn Te Cd Te Zn Te Cd Te Zn Te Cd Te Zn Te Cd Te Zn Te Cd Te Zn Te Cd Te Zn Te Cd Te Zn Te Cd Te Zn Te Cd Te Zn Te Cd Te Zn Te Cd Te Zn Te Cd Te Zn Te Cd Te Zn Te Cd Te Zn Te Cd Te Zn Te Cd Te Zn Te Cd Te Zn Te Cd Te Zn Te Cd Te Zn Te Cd Te Zn Te Cd Te Zn Te Cd Te Mg As As As As Mg As As As As As As As As Mg Mg As As As As As As As As Mg Mg As As As As As As As As Mg Mg As As As As As As As As Mg Mg As As As As As As As As Mg Mg As As As As As As As As Mg Mg As As As As As As As As Mg Mg As As As As As As As As Mg As As As As Mg Mg As As As As Mg As As As As As As As As Mg Mg As As As As As As As As Mg Mg As As As As As As As As Mg Mg As As As As As As As As Mg Mg As As As As As As As As Mg Mg As As As As As As As As Mg Mg As As As As As As As As Mg Mg As As As As As As As As Mg As As As As Mg", "substrate_atoms": 120, "positions_from_the_learned_potential_A": [[-2.22, 9.16, 7.56], [-4.43, 8.03, 6.77], [-4.43, 6.47, 9.12], [-2.22, 11.1, 9.29], [-2.22, 9.57, 11.44], [-4.43, 8.11, 11.44], [-4.43, 6.38, 13.66], [-2.22, 11.03, 13.66], [-2.22, 9.57, 15.87], [-4.43, 8.11, 15.87], [-4.43, 6.38, 18.09], [-2.22, 11.03, 18.09], [-2.22, 9.57, 20.3], [-4.43, 8.11, 20.3], [-4.37, 6.52, 22.62], [-2.25, 11.07, 22.53], [-2.25, 9.67, 24.82], [-4.42, 8.12, 24.92], [-4.24, 6.14, 26.97], [-2.21, 10.88, 27.16], [-2.22, 15.54, 7.56], [-4.43, 14.41, 6.77], [-4.43, 12.85, 9.12], [-2.22, 17.48, 9.29], [-2.22, 15.95, 11.44], [-4.43, 14.49, 11.44], [-4.43, 12.76, 13.66], [-2.22, 17.41, 13.66], [-2.22, 15.95, 15.87], [-4.43, 14.49, 15.87], [-4.43, 12.76, 18.09], [-2.22, 17.41, 18.09], [-2.22, 15.95, 20.3], [-4.43, 14.49, 20.3], [-4.46, 12.8, 22.53], [-2.22, 17.38, 22.55], [-2.2, 15.94, 24.82], [-4.49, 14.56, 24.76], [-4.42, 12.35, 26.41], [-2.17, 17.13, 27.15], [2.21, 2.78, 7.56], [-0.0, 1.64, 6.77], [0.0, 0.09, 9.12], [2.21, 4.72, 9.29], [2.22, 3.19, 11.44], [0.0, 1.73, 11.44], [0.0, 0.0, 13.66], [2.22, 4.65, 13.66], [2.22, 3.19, 15.87], [0.0, 1.73, 15.87], [0.0, 0.0, 18.09], [2.22, 4.65, 18.09], [2.22, 3.19, 20.3], [0.0, 1.73, 20.3], [0.03, 19.06, 22.45], [2.23, 4.68, 22.48], [2.1, 3.26, 24.7], [0.02, 1.62, 24.69], [-0.03, 18.78, 26.62], [1.99, 4.62, 26.91], [2.21, 9.16, 7.56], [-0.0, 8.03, 6.77], [0.0, 6.47, 9.12], [2.21, 11.1, 9.29], [2.22, 9.57, 11.44], [-0.0, 8.11, 11.44], [0.0, 6.38, 13.66], [2.22, 11.03, 13.66], [2.22, 9.57, 15.87], [-0.0, 8.11, 15.87], [0.0, 6.38, 18.09], [2.22, 11.03, 18.09], [2.22, 9.57, 20.3], [-0.0, 8.11, 20.3], [-0.02, 6.35, 22.51], [2.31, 11.13, 22.44], [2.32, 9.69, 24.63], [0.05, 8.36, 24.47], [0.45, 7.01, 26.81], [2.38, 10.87, 26.97], [2.21, 15.54, 7.56], [-0.0, 14.41, 6.77], [0.0, 12.85, 9.12], [-6.65, 11.1, 9.29], [2.22, 15.95, 11.44], [-0.0, 14.49, 11.44], [0.0, 12.76, 13.66], [-6.65, 11.03, 13.66], [2.22, 15.95, 15.87], [-0.0, 14.49, 15.87], [0.0, 12.76, 18.09], [-6.65, 11.03, 18.09], [2.22, 15.95, 20.3], [-0.0, 14.49, 20.3], [0.01, 12.75, 22.51], [-6.61, 10.98, 22.56], [-6.61, 9.62, 24.89], [0.04, 14.47, 24.76], [0.02, 12.27, 26.43], [-6.63, 10.91, 27.19], [6.64, 9.16, 7.56], [4.43, 8.03, 6.77], [4.43, 6.47, 9.12], [-2.22, 4.72, 9.29], [-2.22, 3.19, 11.44], [4.43, 8.11, 11.44], [4.43, 6.38, 13.66], [-2.22, 4.65, 13.66], [-2.22, 3.19, 15.87], [4.43, 8.11, 15.87], [4.43, 6.38, 18.09], [-2.22, 4.65, 18.09], [-2.22, 3.19, 20.3], [4.43, 8.11, 20.3], [4.46, 6.41, 22.55], [-2.25, 4.66, 22.42], [-2.12, 3.1, 24.56], [4.49, 8.09, 24.85], [4.45, 5.81, 26.58], [-1.78, 5.07, 26.19], [-5.12, 15.4, 54.57], [-5.14, 12.81, 54.67], [1.54, 4.0, 54.15], [-7.26, 13.16, 53.64], [2.28, 6.07, 53.08], [-3.66, 12.32, 52.55], [1.6, 2.47, 52.26], [-3.33, 14.82, 51.82], [0.39, 6.39, 51.59], [-1.45, 11.26, 51.45], [-0.59, 2.42, 51.25], [-5.6, 11.61, 50.83], [-3.23, 5.21, 50.78], [-2.3, 9.22, 50.41], [3.59, 3.1, 50.29], [-0.77, 4.65, 49.73], [-5.93, 9.57, 49.54], [-5.4, 13.32, 49.14], [-0.32, 8.88, 48.97], [1.61, 3.99, 48.72], [-3.74, 9.71, 48.5], [-7.64, 13.2, 48.28], [-1.17, 6.79, 48.09], [2.38, 6.02, 47.69], [-3.53, 12.26, 47.56], [-3.52, 7.47, 46.98], [1.56, 2.44, 46.87], [-3.38, 14.76, 46.49], [0.4, 6.41, 46.28], [-1.52, 11.31, 46.03], [-0.62, 2.39, 45.8], [-5.58, 11.66, 45.57], [-3.19, 5.3, 45.38], [-2.3, 9.26, 44.98], [3.6, 3.03, 44.86], [-0.83, 4.62, 44.28], [-5.91, 9.66, 44.16], [-5.4, 13.29, 43.78], [-0.32, 8.88, 43.57], [1.59, 3.98, 43.33], [-3.74, 9.71, 43.09], [-7.64, 13.2, 42.87], [-1.17, 6.79, 42.67], [2.38, 6.02, 42.27], [-3.53, 12.26, 42.15], [-3.52, 7.47, 41.57], [1.56, 2.44, 41.46], [-3.38, 14.76, 41.07], [0.4, 6.41, 40.86], [-1.52, 11.31, 40.62], [-0.62, 2.39, 40.38], [-5.58, 11.66, 40.16], [-3.19, 5.3, 39.97], [-2.3, 9.26, 39.57], [3.6, 3.03, 39.44], [-0.83, 4.62, 38.86], [-5.91, 9.66, 38.74], [-5.4, 13.29, 38.37], [-0.32, 8.88, 38.15], [1.59, 3.98, 37.91], [-3.74, 9.71, 37.67], [-7.64, 13.2, 37.45], [-1.17, 6.79, 37.26], [2.38, 6.02, 36.86], [-3.53, 12.26, 36.74], [-3.52, 7.47, 36.16], [1.56, 2.44, 36.04], [-3.38, 14.76, 35.66], [0.4, 6.41, 35.45], [-1.54, 11.36, 35.19], [-0.59, 2.39, 34.99], [-5.58, 11.67, 34.77], [-3.19, 5.27, 34.57], [-2.38, 9.33, 34.18], [3.68, 3.1, 33.98], [-0.73, 4.53, 33.44], [-5.97, 9.72, 33.3], [-5.47, 13.29, 33.0], [-0.35, 8.85, 32.91], [1.71, 3.93, 32.39], [-3.76, 9.91, 32.26], [-7.59, 13.16, 32.08], [-1.14, 6.76, 32.1], [2.38, 6.09, 31.5], [-3.58, 7.44, 31.43], [1.61, 2.27, 30.58], [0.32, 6.48, 30.22], [-0.6, 2.16, 29.54], [-3.29, 5.88, 29.44], [-0.97, 4.61, 28.75], [-0.69, 18.59, 54.57], [-0.71, 16.0, 54.67], [5.97, 7.19, 54.15], [-2.83, 16.35, 53.64], [6.71, 9.26, 53.08], [0.78, 15.51, 52.55], [6.03, 5.66, 52.26], [-7.76, 11.63, 51.82], [4.82, 9.58, 51.59], [2.99, 14.45, 51.45], [3.84, 5.61, 51.25], [-1.17, 14.8, 50.83], [1.2, 8.4, 50.78], [2.13, 12.41, 50.41], [8.02, 6.29, 50.29], [3.66, 7.85, 49.73], [-1.5, 12.76, 49.54], [-0.97, 16.51, 49.14], [4.11, 12.07, 48.97], [6.04, 7.18, 48.72], [0.69, 12.9, 48.5], [-3.21, 16.39, 48.28], [3.26, 9.99, 48.09], [6.81, 9.21, 47.69], [0.9, 15.45, 47.56], [0.91, 10.66, 46.98], [5.99, 5.63, 46.87], [-7.81, 11.57, 46.49], [4.83, 9.6, 46.28], [2.91, 14.5, 46.03], [3.81, 5.58, 45.8], [-1.15, 14.85, 45.57], [1.24, 8.49, 45.38], [2.13, 12.45, 44.98], [8.03, 6.22, 44.86], [3.6, 7.81, 44.28], [-1.48, 12.85, 44.16], [-0.97, 16.48, 43.78], [4.11, 12.07, 43.57], [6.02, 7.17, 43.33], [0.69, 12.9, 43.09], [-3.21, 16.39, 42.87], [3.26, 9.99, 42.67], [6.81, 9.21, 42.27], [0.9, 15.45, 42.15], [0.91, 10.66, 41.57], [5.99, 5.63, 41.46], [-7.81, 11.57, 41.07], [4.83, 9.6, 40.86], [2.91, 14.5, 40.62], [3.81, 5.58, 40.38], [-1.15, 14.85, 40.16], [1.24, 8.49, 39.97], [2.13, 12.45, 39.57], [8.03, 6.22, 39.44], [3.6, 7.81, 38.86], [-1.48, 12.85, 38.74], [-0.97, 16.48, 38.37], [4.11, 12.07, 38.15], [6.02, 7.17, 37.91], [0.69, 12.9, 37.67], [-3.21, 16.39, 37.45], [3.26, 9.99, 37.26], [6.81, 9.21, 36.86], [0.9, 15.45, 36.74], [0.91, 10.66, 36.16], [5.99, 5.63, 36.04], [-7.81, 11.57, 35.66], [4.83, 9.6, 35.45], [2.87, 14.51, 35.15], [3.83, 5.59, 34.98], [-1.16, 14.86, 34.73], [1.28, 8.5, 34.64], [1.95, 12.46, 34.15], [8.12, 6.3, 33.99], [3.64, 7.8, 33.45], [-1.59, 12.89, 33.29], [-1.07, 16.52, 32.98], [3.97, 12.03, 32.89], [6.1, 7.28, 32.54], [0.58, 12.92, 32.18], [-3.21, 16.46, 32.08], [3.29, 9.98, 31.86], [-1.97, 2.88, 31.41], [0.81, 10.45, 31.08], [6.08, 5.68, 30.72], [4.93, 10.04, 30.05], [3.93, 5.85, 29.62], [0.59, 8.56, 29.04], [3.18, 8.39, 28.88]], "relaxed_positions_A": [[-2.22, 9.16, 7.56], [-4.43, 8.03, 6.77], [-4.43, 6.47, 9.12], [-2.22, 11.1, 9.29], [-2.22, 9.57, 11.44], [-4.43, 8.11, 11.44], [-4.43, 6.38, 13.66], [-2.22, 11.03, 13.66], [-2.22, 9.57, 15.87], [-4.43, 8.11, 15.87], [-4.43, 6.38, 18.09], [-2.22, 11.03, 18.09], [-2.22, 9.57, 20.3], [-4.43, 8.11, 20.3], [-4.38, 6.53, 22.63], [-2.25, 11.08, 22.53], [-2.25, 9.69, 24.83], [-4.42, 8.13, 24.93], [-4.25, 6.13, 26.97], [-2.22, 10.89, 27.18], [-2.22, 15.54, 7.56], [-4.43, 14.41, 6.77], [-4.43, 12.85, 9.12], [-2.22, 17.48, 9.29], [-2.22, 15.95, 11.44], [-4.43, 14.49, 11.44], [-4.43, 12.76, 13.66], [-2.22, 17.41, 13.66], [-2.22, 15.95, 15.87], [-4.43, 14.49, 15.87], [-4.43, 12.76, 18.09], [-2.22, 17.41, 18.09], [-2.22, 15.95, 20.3], [-4.43, 14.49, 20.3], [-4.47, 12.81, 22.54], [-2.23, 17.39, 22.55], [-2.2, 15.96, 24.82], [-4.48, 14.56, 24.78], [-4.43, 12.37, 26.45], [-2.18, 17.15, 27.16], [2.21, 2.78, 7.56], [-0.0, 1.64, 6.77], [0.0, 0.09, 9.12], [2.21, 4.72, 9.29], [2.22, 3.19, 11.44], [0.0, 1.73, 11.44], [0.0, 0.0, 13.66], [2.22, 4.65, 13.66], [2.22, 3.19, 15.87], [0.0, 1.73, 15.87], [0.0, 0.0, 18.09], [2.22, 4.65, 18.09], [2.22, 3.19, 20.3], [0.0, 1.73, 20.3], [0.02, 19.06, 22.46], [2.23, 4.68, 22.49], [2.1, 3.26, 24.71], [0.03, 1.61, 24.71], [-0.02, 18.78, 26.65], [2.01, 4.62, 26.92], [2.21, 9.16, 7.56], [-0.0, 8.03, 6.77], [0.0, 6.47, 9.12], [2.21, 11.1, 9.29], [2.22, 9.57, 11.44], [0.0, 8.11, 11.44], [0.0, 6.38, 13.66], [2.22, 11.03, 13.66], [2.22, 9.57, 15.87], [0.0, 8.11, 15.87], [0.0, 6.38, 18.09], [2.22, 11.03, 18.09], [2.22, 9.57, 20.3], [0.0, 8.11, 20.3], [-0.02, 6.35, 22.52], [2.3, 11.15, 22.44], [2.31, 9.74, 24.64], [0.06, 8.38, 24.47], [0.44, 7.0, 26.8], [2.34, 10.9, 26.99], [2.21, 15.54, 7.56], [-0.0, 14.41, 6.77], [0.0, 12.85, 9.12], [-6.65, 11.1, 9.29], [2.22, 15.95, 11.44], [0.0, 14.49, 11.44], [0.0, 12.76, 13.66], [-6.65, 11.03, 13.66], [2.22, 15.95, 15.87], [0.0, 14.49, 15.87], [0.0, 12.76, 18.09], [-6.65, 11.03, 18.09], [2.22, 15.95, 20.3], [0.0, 14.49, 20.3], [-0.01, 12.76, 22.52], [-6.62, 10.99, 22.56], [-6.6, 9.65, 24.9], [0.04, 14.49, 24.77], [0.0, 12.3, 26.44], [-6.63, 10.91, 27.22], [6.64, 9.16, 7.56], [4.43, 8.03, 6.77], [4.43, 6.47, 9.12], [-2.22, 4.72, 9.29], [-2.22, 3.19, 11.44], [4.43, 8.11, 11.44], [4.43, 6.38, 13.66], [-2.22, 4.65, 13.66], [-2.22, 3.19, 15.87], [4.43, 8.11, 15.87], [4.43, 6.38, 18.09], [-2.22, 4.65, 18.09], [-2.22, 3.19, 20.3], [4.43, 8.11, 20.3], [4.46, 6.43, 22.56], [-2.25, 4.67, 22.41], [-2.12, 3.1, 24.54], [4.47, 8.12, 24.86], [4.45, 5.85, 26.56], [-1.77, 5.09, 26.16], [-5.16, 15.37, 54.6], [-5.18, 12.79, 54.7], [1.5, 3.97, 54.18], [-7.3, 13.14, 53.67], [2.24, 6.05, 53.11], [-3.69, 12.3, 52.59], [1.56, 2.45, 52.29], [-3.37, 14.79, 51.85], [0.35, 6.37, 51.63], [-1.48, 11.24, 51.49], [-0.63, 2.4, 51.29], [-5.64, 11.59, 50.86], [-3.27, 5.19, 50.82], [-2.34, 9.2, 50.45], [3.55, 3.07, 50.33], [-0.81, 4.63, 49.77], [-5.97, 9.55, 49.58], [-5.44, 13.3, 49.18], [-0.36, 8.86, 49.01], [1.58, 3.96, 48.76], [-3.78, 9.69, 48.54], [-7.67, 13.18, 48.32], [-1.21, 6.77, 48.12], [2.34, 6.0, 47.72], [-3.56, 12.23, 47.6], [-3.56, 7.45, 47.02], [1.52, 2.42, 46.91], [-3.42, 14.74, 46.52], [0.36, 6.38, 46.31], [-1.56, 11.29, 46.07], [-0.65, 2.36, 45.83], [-5.62, 11.64, 45.61], [-3.23, 5.28, 45.42], [-2.34, 9.24, 45.02], [3.56, 3.01, 44.89], [-0.87, 4.6, 44.31], [-5.95, 9.64, 44.19], [-5.44, 13.27, 43.82], [-0.36, 8.86, 43.6], [1.56, 3.96, 43.36], [-3.78, 9.69, 43.12], [-7.67, 13.18, 42.9], [-1.21, 6.77, 42.71], [2.34, 6.0, 42.31], [-3.56, 12.23, 42.19], [-3.56, 7.45, 41.61], [1.52, 2.42, 41.49], [-3.42, 14.74, 41.11], [0.36, 6.38, 40.9], [-1.56, 11.29, 40.65], [-0.65, 2.36, 40.42], [-5.62, 11.64, 40.2], [-3.23, 5.28, 40.01], [-2.34, 9.24, 39.6], [3.56, 3.01, 39.48], [-0.87, 4.6, 38.9], [-5.95, 9.64, 38.78], [-5.44, 13.27, 38.4], [-0.36, 8.86, 38.19], [1.56, 3.96, 37.95], [-3.78, 9.69, 37.71], [-7.67, 13.18, 37.49], [-1.21, 6.77, 37.3], [2.34, 6.0, 36.89], [-3.56, 12.23, 36.77], [-3.56, 7.45, 36.19], [1.52, 2.42, 36.08], [-3.42, 14.74, 35.7], [0.36, 6.38, 35.48], [-1.57, 11.33, 35.21], [-0.63, 2.37, 35.01], [-5.61, 11.57, 34.81], [-3.23, 5.26, 34.59], [-2.42, 9.31, 34.16], [3.59, 3.05, 34.07], [-0.78, 4.55, 33.48], [-6.01, 9.68, 33.3], [-5.35, 13.12, 32.89], [-0.37, 8.86, 32.89], [1.69, 3.94, 32.44], [-3.8, 9.94, 32.25], [-7.55, 13.38, 32.33], [-1.16, 6.76, 32.08], [2.39, 6.09, 31.49], [-3.62, 7.46, 31.38], [1.64, 2.31, 30.6], [0.33, 6.45, 30.21], [-0.6, 2.12, 29.57], [-3.29, 5.8, 29.45], [-0.95, 4.58, 28.72], [-0.73, 18.57, 54.6], [-0.75, 15.98, 54.7], [5.93, 7.16, 54.18], [-2.87, 16.33, 53.67], [6.67, 9.24, 53.11], [0.74, 15.49, 52.59], [5.99, 5.64, 52.29], [-7.8, 11.6, 51.85], [4.78, 9.56, 51.63], [2.95, 14.43, 51.49], [3.8, 5.59, 51.29], [-1.21, 14.78, 50.86], [1.16, 8.38, 50.82], [2.09, 12.39, 50.45], [7.98, 6.26, 50.33], [3.62, 7.82, 49.77], [-1.54, 12.74, 49.58], [-1.01, 16.49, 49.18], [4.07, 12.05, 49.01], [6.01, 7.15, 48.76], [0.66, 12.88, 48.54], [-3.24, 16.37, 48.32], [3.22, 9.96, 48.12], [6.77, 9.19, 47.72], [0.87, 15.42, 47.6], [0.87, 10.64, 47.02], [5.95, 5.61, 46.91], [-7.85, 11.55, 46.52], [4.79, 9.58, 46.31], [2.87, 14.48, 46.07], [3.78, 5.55, 45.83], [-1.19, 14.83, 45.61], [1.2, 8.47, 45.42], [2.09, 12.43, 45.02], [7.99, 6.2, 44.89], [3.56, 7.79, 44.31], [-1.52, 12.83, 44.19], [-1.01, 16.46, 43.82], [4.07, 12.05, 43.6], [5.99, 7.15, 43.36], [0.66, 12.88, 43.12], [-3.24, 16.37, 42.9], [3.22, 9.96, 42.71], [6.77, 9.19, 42.31], [0.87, 15.42, 42.19], [0.87, 10.64, 41.61], [5.95, 5.61, 41.49], [-7.85, 11.55, 41.11], [4.79, 9.58, 40.9], [2.87, 14.48, 40.65], [3.78, 5.55, 40.42], [-1.19, 14.83, 40.2], [1.2, 8.47, 40.01], [2.09, 12.43, 39.6], [7.99, 6.2, 39.48], [3.56, 7.79, 38.9], [-1.52, 12.83, 38.78], [-1.01, 16.46, 38.4], [4.07, 12.05, 38.19], [5.99, 7.15, 37.95], [0.66, 12.88, 37.71], [-3.24, 16.37, 37.49], [3.22, 9.96, 37.3], [6.77, 9.19, 36.89], [0.87, 15.42, 36.77], [0.87, 10.64, 36.19], [5.95, 5.61, 36.08], [-7.85, 11.55, 35.7], [4.79, 9.58, 35.48], [2.84, 14.47, 35.17], [3.79, 5.58, 35.0], [-1.18, 14.78, 34.77], [1.23, 8.49, 34.66], [1.93, 12.44, 34.15], [8.0, 6.24, 34.08], [3.59, 7.81, 33.49], [-1.6, 12.85, 33.3], [-0.91, 16.33, 32.86], [3.96, 12.02, 32.9], [6.07, 7.29, 32.59], [0.58, 12.95, 32.17], [-3.11, 16.69, 32.37], [3.27, 9.96, 31.86], [-1.98, 2.88, 31.4], [0.8, 10.46, 31.02], [6.12, 5.72, 30.74], [4.9, 9.96, 30.06], [3.92, 5.69, 29.64], [0.63, 8.52, 29.03], [3.22, 8.26, 28.84]], "largest_force_eV_per_A": 0.061}, "notes_on_the_results": {"warnings": ["The slab of MgAs₄ carries a field, by which its levels are put 0.13 eV lower at the interface than in its middle. The values are less sure for that.", "Alone, the slab of MgAs₄ has states deep in its gap, as a face that isn't fully reconstructed does. Its bare levels, the dipole and the work may therefore be far from a real surface's, and so may the line-up where the crystals hardly bond."]}, "run_times": ["structure search with the learned potential PET-MAD and D3 (300 atoms): 1,622 s on 16 vCPUs (AMD EPYC).", "r²SCAN+rVV10 potentials and edges of a bulk crystal in our DFT code, 2 runs (4 to 20 atoms): 5 to 9 s each on 16 vCPUs (AMD EPYC).", "HSE06 band edges of a bulk crystal in our DFT code, 2 runs (4 to 20 atoms): 8 to 27 s each on 16 vCPUs (AMD EPYC).", "r²SCAN+rVV10 relaxation of a slab in our DFT code, 3 runs (300 atoms): 1,086 to 2,212 s each on 60 vCPUs (AMD EPYC, Intel Xeon).", "r²SCAN+rVV10 single point of a slab in our DFT code, 3 runs (300 atoms): 358 to 565 s each on 60 vCPUs (Intel Xeon).", "r²SCAN+rVV10 relaxation of a slab in our DFT code, 4 runs (120 to 180 atoms): 94 to 494 s each on 16 vCPUs (AMD EPYC, Intel Xeon).", "r²SCAN+rVV10 single point of a slab in our DFT code, 4 runs (120 to 180 atoms): 103 to 297 s each on 16 vCPUs (AMD EPYC).", "r²SCAN+rVV10 relaxation of a slab in our DFT code, with no result as it stopped with an error, 6 runs: 140 to 384 s each on 16 vCPUs (AMD EPYC, Intel Xeon).", "r²SCAN+rVV10 single point of a slab in our DFT code, with no result as it stopped with an error, 6 runs: 136 to 395 s each on 16 vCPUs (AMD EPYC)."]}